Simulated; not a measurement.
{"series": "Pairs of an interstitial F with a defect between the sites in 4H-SiC, at the charge -2", "what_changes": "the partner", "about": "These values are gathered from the members' own records, and the series may have further members that aren't given here. A pair of members is compared in the methods that have both. The methods disagree on it if two put it in opposite orders, each by more than any stated margin, and it's otherwise too close to tell if one is within that margin. Signs are counted likewise. A percentage is null where the mean size is within the margin. Agreement between methods doesn't show that they're right.", "quantities": [{"quantity": "the relaxation volume with the Fermi level tied to the valence band's edge, in Å³", "methods_and_checks": ["Plane-wave PAW DFT, from supercells' stresses, with each method on its own lattice. Against measurements, and as a share of their mean size, HSE06 missed the volumes of 12 dopants in Si, Ge, GaAs and diamond by 20% on average, the pressure shifts of 16 levels in Si, Ge, GaAs and InP by 19%, and the traceless dipoles of 6 defects in Si and diamond by 26%, with every clear sign right. Most of those levels' shifts are largely the band's own. No other host was checked, and so no oxide or nitride."], "members": [{"member": "an interstitial C", "HSE06": 17.9, "DD-r²SCAN": 18.1, "r²SCAN": 18.3}, {"member": "an interstitial F", "note": "In the search this pair lay above its separated parts at every Fermi level, so it isn't bound, and would last only while they can't move.", "HSE06": 17.8, "DD-r²SCAN": 17.9, "r²SCAN": 18.2}], "agreement": {"margin": 0.7, "all methods": {"on_each_member's_sign": {"agree": 2, "disagree": 0}, "on_each_pair's_order": {"agree": 0, "disagree": 0, "too_close_to_tell": 1}}, "DD-r²SCAN against HSE06": {"on_each_member's_sign": {"agree": 2, "disagree": 0}, "on_each_pair's_order": {"agree": 0, "disagree": 0, "too_close_to_tell": 1}, "mean_difference": 0.15, "mean_absolute_difference_as_percent_of_the_mean_size": 0.8, "mean_absolute_difference_in_changes_between_members_as_percent_of_their_mean_size": null}, "r²SCAN against HSE06": {"on_each_member's_sign": {"agree": 2, "disagree": 0}, "on_each_pair's_order": {"agree": 0, "disagree": 0, "too_close_to_tell": 1}, "mean_difference": 0.4, "mean_absolute_difference_as_percent_of_the_mean_size": 2.2, "mean_absolute_difference_in_changes_between_members_as_percent_of_their_mean_size": null}}}]}